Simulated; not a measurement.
{"material": "Ce(001) on V-ended V₃Si(111) (A15 structure)", "family": "metal films on silicides and a germanide", "design": {"metal": "Ce(001)", "substrate": "V3Si(111):V"}, "method": "The DFT code. r²SCAN+rVV10 with PAW at 450 eV, with spin where the film is Fe, Co, Ni or Cr. A film of four planes (six for Ga, Sb and Bi) is strained to share a cell with the ceramic's slab, usually of up to 140 atoms. PET-MAD picks the best of 16 placings, and DFT relaxes the ceramic's upper half and the film's two nearest planes, with the rest of the film rigid. Each material's crystal and surface energy were calculated once beforehand, and aren't among a design's timed runs.", "check_against_measurements": {"summary": "No measurement of wetting was found for these crystals, so the values are unchecked. On insulating oxides and halides, the same method's changes were 0.73 J/m² off, against 0.84 for predicting none.", "properties": {}}, "no_result": "A structure did not settle.", "run_times": ["search of a film's placings with PET-MAD (136 atoms): 141 s on 16 vCPUs (AMD EPYC).", "r²SCAN+rVV10 relaxation of a slab, 8 runs (40 to 136 atoms): 1,322 to 6,881 s each on 16 vCPUs (AMD EPYC, Intel Xeon).", "r²SCAN+rVV10 relaxation of a slab (96 atoms): 52 s on 16 vCPUs (AMD EPYC)."]}